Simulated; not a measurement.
{"film": "amorphous In–Ga–Zn oxide (In:Ga:Zn = 5:1:3)", "defect": "one added F", "series": "Added F atoms in amorphous In–Ga–Zn oxide (In:Ga:Zn = 5:1:3), from site to site", "method": "Plane-wave PAW DFT in our DFT code, at the one k-point (¼, ¼, ¼) and at the film's own fixed lattice. r²SCAN found the structures, with the middle of a smooth cutoff at 330 eV in the searches and then at 540 eV. HSE06, DD-PBE0 and HISS are single points at those structures, at 510 eV. DD-PBE0 has 1/ε∞ = 0.255 of exact exchange, by the film's calculated ε∞, and HISS is a double range-separated hybrid. An even number of electrons was relaxed without spin, and then tested for a lower magnetic state in r²SCAN, but not in the hybrids. \"HSE06, relaxed\" is no single point, but has each structure converged again in HSE06. At each charge DFT relaxed starting structures about the site. Where a first round of those gave a form of the wanted sort, with an even number of electrons, a learned potential proposed more. The lowest form of that sort was taken, which needn't be the lowest in the cell. Where hops were searched, it then settled, step by step, into any lower minimum that it reaches with its charge kept, either over less than 0.2 eV or, if that minimum is no hop away, by a way no higher than its lowest hop. The film wasn't annealed about it. Only the ion F⁻ was searched, between the film's atoms or in the place of an O that it pushes out. The first starts lay within about 3.5 Å of the chosen O, and were followed wherever they relaxed to. A hop moves the defect by over 1.5 Å, or changes which anions are bonded to each other. It keeps its charge all the way, and in r²SCAN has a barrier back of at least 0.15 eV. Ways on which the charge leaves for a band weren't aimed at, and don't count. A move of under 2.5 Å counts only if the ion both loses a metal and gains one. Changing places with an O was hardly searched. A hop may only cross the void that it's in, and leaving that can take several times as much, so the lowest doesn't show how mobile it is. A hop's barrier is r²SCAN's highest saddle over the start, with no zero-point energy or correction for images. Where it has several, those within 0.1 eV of that one were tested too, and some lower ones, as where its prefactor is large. Its rate adds the waiting time over any of them that lengthens the wait by a quarter or more in some method. An untested one may still be the slowest. A rate is along that one way, and counts no time in any minimum but the start. A hop's end may fall further. A single hop may be undone, so these aren't the activation energies of diffusion. Climbing-image nudged elastic bands (NEBs) ran towards the likeliest neighbouring minima. A saddle was sought at each hump, and any that converged was relaxed down both sides, until saddles, or NEBs with no hump, joined the two ends, or a few rounds had run. The lowest hops found are given, with each sort of end in turn. Rates are from harmonic transition-state theory with quantum modes and no thermal expansion, times Skodje and Truhlar's tunnelling factor for a parabolic barrier. A prefactor is one saddle's rate divided by exp(−barrier/kT), so it includes the zero-point energy, which the barrier leaves out. Every method's rate has r²SCAN's prefactor, in which any other mode within 15 cm⁻¹ of zero counts as 15. The modes are the whole cell's, at the lower cutoff. Structures and charges are r²SCAN's. A way that was still unjoined after a few rounds of NEBs was dropped, unless those put it under every joined hop, in which case more were run. In, Ga and Zn count as bonded to O, F or N within 2.65, 2.35 and 2.5 Å, and to Cl within 0.35 more. Two anions are bonded within 2.1 Å, or 2.3 with Cl. A metal's count of O leaves out an added O₂. Its bond to O is broken or made if it passes that length by 0.15 Å on both sides.", "film's_making": "The film is modelled by 6 cubic, periodic and stoichiometric cells of 168 atoms, with no surface and no hydrogen of their own. A learned potential cooled each from a melt, at 10 K/ps from 1,900 to 700 K, at no pressure. 2 more of this film's cells were dropped for beginning to crystallise. r²SCAN relaxed the cells to zero pressure, though a cube keeps a shear stress of about 1 GPa, and aged them: it put a vacancy (neutral, and +2) or a proton at each O, or a hydride beside each metal atom, relaxed, undid that and relaxed again, and kept any form that was over 0.04 eV lower with no O–O or metal–metal bond. A wider search can still find lower ones. A sputtered or ALD film isn't made so, and its structure may differ.", "known_errors": "At 14 sites of seven such defects in two compositions, r²SCAN's search was repeated with about twice the starts and paths. Two, of F and Cl in an O's place, found lower starts and hadn't ended. Of the others' 14 lowest barriers, eight stayed within 0.05 eV, and six fell, by 3 to 23%, so a lower hop is often missed. Converged again in cells four times as large, in r²SCAN at the lower cutoff, 13 barriers moved by 0.06 eV (root mean square; 4% of their mean), and one of them by about 20%. Another, which moves 26 atoms, didn't converge there. At the same structures, 94 r²SCAN barriers, none of them O₂'s, differed in VASP by 0.05 eV (root mean square; 4% of their mean), and the oxide ion's by 9%. Against the RPA at the same structures, 131 barriers of F, Cl, N₂ and the oxide ion differed by 8% in r²SCAN, 4% in HSE06, 5% in DD-PBE0 and 14% in HISS (root mean squares, over their mean of 1.3 eV). These defects' prefactors weren't tested, and nor was the harmonic approximation.", "lab_check": "We know of no measured barrier or rate that is surely this defect's, so these values are unchecked.", "cell": {"atoms": "In40 Ga8 Zn24 O96", "side_Å": 12.89, "film's_density_g/cm³": 6.31}, "site": "cell 1, site 163, an O that was chosen at random, apart from its cell's others", "charges": [{"charge": "−1", "start": {"it_is": "a fluoride ion", "its_anions": [{"atom": "F", "its_metals_(and_how_many_O_each_has)": "In at 2.12 Å (5 O), Zn at 2.13 Å (4 O)", "Bader_charge_e": -0.8}]}, "search": "21 relaxations at neighbouring places, 27 NEBs and 31 saddles, some of which may be the same", "hops": [{"hop": "F moves to another place", "its_move_Å": 3.31, "its_metals": {"kept": "none", "lost": "InZn", "gained": "InZn2"}, "saddles_on_the_way": 2, "film's_change": {"furthest_move": "F by 3.31 Å", "move_over_0.5_Å": "1 F and 1 Zn", "bonds_broken": "2 In–O and 1 Zn–O", "bonds_made": "1 Zn–O"}, "saddle": {"its_unstable_mode_moves_most": "F", "its_anions": [{"atom": "F", "its_metals_(and_how_many_O_each_has)": "Zn at 1.97 Å (3 O), Zn at 2.06 Å (4 O)", "Bader_charge_e": -0.81}], "atoms_within_3.5_Å_of_the_moving_F_xyz": "F 0.00 0.00 0.00; Zn 0.63 -0.76 -1.71; Zn 0.05 -1.77 1.05; O 0.33 0.02 2.41; Ga -1.26 0.92 2.05; O 0.34 -2.46 -0.83; O -1.10 -0.03 -2.38; O -1.43 2.15 0.65; Zn 1.81 1.07 1.64; In -1.70 1.97 -1.41; O 0.70 2.55 -1.38; O 2.25 -0.13 -2.40; O -2.60 -0.30 2.30", "imaginary_wavenumber_cm⁻¹": 101}, "end": {"it_is": "a fluoride ion", "its_anions": [{"atom": "F", "its_metals_(and_how_many_O_each_has)": "Zn at 1.97 Å (4 O), Zn at 2.01 Å (3 O), In at 2.46 Å (5 O)", "Bader_charge_e": -0.81}]}, "end_over_the_start_eV": {"r²SCAN": 0.45, "HSE06": 0.45, "DD-PBE0": 0.45, "HISS": 0.44, "HSE06, relaxed": 0.44}, "barrier_eV": {"r²SCAN": 0.83, "HSE06": 0.88, "DD-PBE0": 0.88, "HISS": 0.95, "HSE06, relaxed": 0.88}, "barrier's_range_across_methods": {"eV": 0.12, "percent_of_their_mean": 13}, "zero-point_change_eV": -0.03, "rates": {"100 °C": {"prefactor_THz": 22.0, "log10_of_the_rate_per_second": {"r²SCAN": 2.1, "HSE06": 1.5, "DD-PBE0": 1.5, "HISS": 0.5, "HSE06, relaxed": 1.5}, "range_in_decades": 1.6}, "250 °C": {"prefactor_THz": 20.0, "log10_of_the_rate_per_second": {"r²SCAN": 5.3, "HSE06": 4.9, "DD-PBE0": 4.9, "HISS": 4.2, "HSE06, relaxed": 4.9}, "range_in_decades": 1.1}, "400 °C": {"prefactor_THz": 20.0, "log10_of_the_rate_per_second": {"r²SCAN": 7.1, "HSE06": 6.7, "DD-PBE0": 6.7, "HISS": 6.2, "HSE06, relaxed": 6.7}, "range_in_decades": 0.9}}}, {"hop": "F moves to another place", "its_move_Å": 4.63, "its_metals": {"kept": "none", "lost": "InZn", "gained": "In2Zn"}, "saddles_on_the_way": 3, "film's_change": {"furthest_move": "F by 4.63 Å", "move_over_0.5_Å": "1 F and 2 Zn", "bonds_broken": "1 In–O and 2 Zn–O", "bonds_made": "2 Zn–O"}, "saddle": {"its_unstable_mode_moves_most": "F", "its_anions": [{"atom": "F", "its_metals_(and_how_many_O_each_has)": "Zn at 2.13 Å (4 O), Zn at 2.29 Å (4 O), In at 2.58 Å (5 O)", "Bader_charge_e": -0.81}], "atoms_within_3.5_Å_of_the_moving_F_xyz": "F 0.00 0.00 0.00; Zn 0.24 -2.11 0.03; Zn 0.76 1.75 1.27; O 1.92 1.54 -0.26; O 0.99 -1.59 -1.77; In 0.60 1.43 -2.06; O -0.24 0.69 2.54; O -1.17 0.39 -2.36; In 2.62 -0.52 -0.60; O -1.19 -2.26 1.32; O 2.17 -2.14 0.68; In -2.21 1.60 1.79; O -2.71 1.79 -0.36; O -0.81 3.05 1.07; Zn -3.06 0.21 -1.52", "imaginary_wavenumber_cm⁻¹": 53}, "end": {"it_is": "a fluoride ion", "its_anions": [{"atom": "F", "its_metals_(and_how_many_O_each_has)": "Zn at 2.14 Å (4 O), In at 2.17 Å (6 O), In at 2.58 Å (6 O)", "Bader_charge_e": -0.8}]}, "end_over_the_start_eV": {"r²SCAN": 1.32, "HSE06": 1.33, "DD-PBE0": 1.33, "HISS": 1.33}, "barrier_eV": {"r²SCAN": 1.52, "HSE06": 1.49, "DD-PBE0": 1.5, "HISS": 1.51, "HSE06, relaxed": 1.49}, "barrier's_range_across_methods": {"eV": 0.03, "percent_of_their_mean": 2}, "zero-point_change_eV": -0.01, "other_saddles_that_slow_it": [{"over_r²SCAN's_highest_eV": {"r²SCAN": -0.04, "HSE06": -0.1, "DD-PBE0": -0.1, "HISS": -0.16}, "imaginary_wavenumber_cm⁻¹": 42, "zero-point_change_eV": 0.02, "prefactor_THz": {"100 °C": 2.5, "250 °C": 2.9, "400 °C": 3.0}}], "rates": {"100 °C": {"prefactor_THz": 19.0, "log10_of_the_rate_per_second": {"r²SCAN": -7.8, "HSE06": -7.1, "DD-PBE0": -7.1, "HISS": -7.2, "HSE06, relaxed": -7.0}, "range_in_decades": 0.8}, "250 °C": {"prefactor_THz": 20.0, "log10_of_the_rate_per_second": {"r²SCAN": -2.0, "HSE06": -1.4, "DD-PBE0": -1.4, "HISS": -1.4, "HSE06, relaxed": -1.3}, "range_in_decades": 0.6}, "400 °C": {"prefactor_THz": 20.0, "log10_of_the_rate_per_second": {"r²SCAN": 1.2, "HSE06": 1.8, "DD-PBE0": 1.8, "HISS": 1.8, "HSE06, relaxed": 1.8}, "range_in_decades": 0.6}}, "notes": ["At the end, relaxing in HSE06 led to another structure, with a move of 1.3 Å, so that has no value.", "Its rates count the other saddle given too, while the barrier and the prefactor beside them are those of r²SCAN's highest alone. A height over it is from single points at both saddles, as the search left them, with spin tested only at a narrow gap. Relaxed HSE06 takes HSE06's."]}], "barriers_of_the_other_hops_that_were_found,_in_r²SCAN_at_the_lower_cutoff_eV": [1.58, 1.97]}], "note_on_the_runs": "A run of rough relaxations has up to four, with the time of all and the steps of the longest.", "run_times": ["rough r²SCAN relaxations of a search, in our DFT code, 6 runs (169 atoms): 207 to 1,320 s each on 4 vCPUs (AMD EPYC, Intel Xeon).", "rough r²SCAN bands, with their saddles and descents, in our DFT code, 27 runs (169 atoms): 647 to 5,887 s each on 4 vCPUs (AMD EPYC, Intel Xeon).", "r²SCAN saddle search and single point, in our DFT code, 2 runs (169 atoms): 436 to 801 s each on 8 vCPUs (Intel Xeon).", "single points in HSE06, DD-PBE0, HISS, with the search for lower states, in our DFT code, 4 runs (169 atoms): 38 to 55 s each on one H100.", "HSE06 saddle search and single point, in our DFT code, 2 runs (169 atoms): 32 to 40 s each on one H100.", "r²SCAN relaxation and single point, in our DFT code, 2 runs (169 atoms): 281 to 667 s each on 8 vCPUs (Intel Xeon).", "HSE06 relaxation and single point, in our DFT code, 2 runs (169 atoms): 23 to 28 s each on one H100.", "the whole cell's rough r²SCAN force constants, by finite differences, in our DFT code, 4 runs (169 atoms): 205 to 256 s each on one H100.", "single points in r²SCAN, HSE06, DD-PBE0, HISS, with the search for lower states, in our DFT code, 2 runs (169 atoms): 53 to 59 s each on one H100."]}